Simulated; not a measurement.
{"formula": "Na2MnGe2S6", "space_group": "Cc", "property": "orbital make-up of the electronic states", "method": {"name": "r²SCAN, with Löwdin's projections of the states", "program": "our DFT code", "known_error": "In our tests on 61 crystals, our DFT code and VASP agreed within 0.05 eV on a centre and 1 point on a share nine times in ten, but another choice of orbitals often changes a share by 10 to 60% of itself, and typically moves a centre by 0.1 eV, or by 0.3 for an early metal's d and 0.7 for a metal's p."}, "notes": ["Our DFT code projects the states on free atoms' orbitals, made orthogonal by Löwdin's method, and our own script averages over energy, so counts and shares are approximate.", "A shell's centre is the mean energy of the middle 80% of its filled states, over all its element's atoms, and its marks are the means around their 10% and 90% points. Its count includes its share of the bonds, so a formally empty shell has one too.", "Energies are from the valence-band top, and states are counted down to −12 eV, or −17 for Ge 4s, Ge 4p and S 3p. A shell may have gaps between its marks, so its centre is a mean and needn't be a level. Weight in a distant band can pull a mark far out, and the centre too.", "The shares of the highest filled and the lowest empty state are means over any states that are degenerate with them. Those within 0.3 eV can differ, since a flatter band nearby can outweigh that state.", "The rest of the states lies in shells that aren't named, such as most elements' outer s, or in no orbital, as between the atoms. Most metals' empty p shells aren't projected on, so their neighbours' counts and shares take in part of that weight.", "The remaining notes are on the crystal's structure and ground state.", "r²SCAN can choose the wrong magnetic order, or give one to a crystal that really has none."], "caution": "The crystal's structure or ground state is in some doubt; see the notes after the results.", "structure": {"cell": {"a": 7.301, "b": 12.51, "c": 11.58, "beta": 99.36}, "sites": [["Na", "4a", 0, 0.0064, 0], ["Na", "4a", 0.1147, 0.3005, 0.6343], ["Mn", "4a", 0.1729, 0.2476, 0.2906], ["Ge", "4a", 0.0462, 0.3594, 0.0129], ["Ge", "4a", 0.3691, 0.0229, 0.764], ["S", "4a", 0.1089, 0.059, 0.2761], ["S", "4a", 0.1269, 0.4319, 0.8497], ["S", "4a", 0.3033, 0.3364, 0.1356], ["S", "4a", 0.3675, 0.2813, 0.4766], ["S", "4a", 0.3684, 0.1898, 0.8134], ["S", "4a", 0.3942, 0.0022, 0.0733]], "relaxed_in": "r²SCAN", "starting_structure": "a guess, made by putting other elements into another crystal's structure, and relaxing or resizing it with learned potentials"}, "values": {"filled_shells": {"Mn 3d": {"electrons_per_atom": 5.3, "centre_eV": -2.16, "lower_mark_eV": -3.6, "upper_mark_eV": -0.3}, "Ge 4s": {"electrons_per_atom": 1.2, "centre_eV": -10.24, "lower_mark_eV": -14.6, "upper_mark_eV": -6.5}, "Ge 4p": {"electrons_per_atom": 2.2, "centre_eV": null, "lower_mark_eV": null, "upper_mark_eV": -2.8}, "S 3p": {"electrons_per_atom": 4.8, "centre_eV": -2.43, "lower_mark_eV": -5.3, "upper_mark_eV": -0.7}}, "shares_within_0.3_eV_of_the_valence_band_top_percent": {"S 3p": 66, "Mn 3d": 29, "Ge 4p": 1, "the rest": 3}, "shares_within_0.3_eV_of_the_conduction_band_bottom_percent": {"S 3p": 36, "Ge 4s": 25, "Mn 3d": 21, "Ge 4p": 5, "the rest": 13}, "shares_of_the_highest_filled_state_percent": {"S 3p": 68, "Mn 3d": 28, "Ge 4p": 1, "the rest": 3}, "shares_of_the_lowest_empty_state_percent": {"S 3p": 38, "Ge 4s": 27, "Mn 3d": 17, "Ge 4p": 5, "the rest": 13}}, "ground_state": {"method": "r²SCAN", "program": "our DFT code", "energy_above_hull_meV_per_atom": 1, "magnetic_order": "antiferromagnetic"}, "notes_on_the_results": {"notes": ["Part of Ge 4p lies far down, among the s bands, which pull its lower mark down to −12.8 eV, and can pull its centre too, which comes out at −6.50 eV, so neither is given as a value.", "The remaining notes are on the crystal's structure and ground state.", "Without a U, the gap in r²SCAN of a compound with moments on an open d shell can be several times too narrow."]}, "run_times": {"this_property": ["Our DFT code, r²SCAN single point with density of states (44 atoms, 36 k-points, 200-point k-mesh for the density of states, spin-polarised): 13 min on 16 vCPUs (Intel Xeon)."]}}